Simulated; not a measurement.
{"material": "Cmcm BaPd(010) on P-4m2 InGaP₂(001) [zincblende (100)]", "family": "metals on semiconductors and insulators", "design": {"substrate": "InGaP2", "film": "BaPd", "fit": 1}, "method": "One abrupt interface between two stoichiometric slabs in vacuum, at 0 K, with the film strained to the substrate. Indices are on the axes of each space group's standard setting. Each crystal was relaxed beforehand in r²SCAN+rVV10 in VASP. The learned potential PET-MAD ranked its faces and endings, and with D3 chose the arrangement, and but for magnetic metals and some other magnets set the film's thinning and inner displacements and each slab's far face, which DFT holds as they are. r²SCAN+rVV10 in our DFT code (PAW, 480 eV, dipole correction) relaxed up to 6 Å on each side of the interface, and the same atoms of each slab alone, for up to three pairs of endings. The values are those of the pair with the highest work of separation less the cost of its two cuts, which is the potential's less what the bare slabs gain in DFT. Band edges are those of the unstrained bulk crystals in HSE06, plus any spin–orbit shift from r²SCAN in VASP, lined up by the atoms' potentials in each slab's middle, and followed to the interface along any field there.", "check_against_measurements": {"summary": "The barriers were compared with published measurements on 249 pairs, whatever face was measured and with a pair's two barriers related by its measured gap, and were 0.45 eV off for electrons and 0.53 for holes (root mean square), with the largest misses on wide gaps. Their differences between two substrates under one metal beat predicting none, though for electrons only narrowly without the gaps of over 5 eV, but those between two metals on one substrate didn't: they were 0.44 eV off against 0.38, though 70% of those measured at 0.2 eV or more had the right sign. The works were compared with those of 62 pairs, mostly from liquid drops on ceramics or glass and then raised by 28% (the median by which the solid metals' calculated surface energies exceed their liquids' measured surface tensions), and were 0.76 J/m² too high on average, most of all on nitrides, SiC and diamond, and their differences were worse than predicting none (1.04 against 0.54 J/m²). The dipole is unchecked. Where two metals' barriers were calculated to differ by 0.65 eV or more, the measured difference was typically a third of that, so a ranking of metals is the calculation's, and may not hold in real contacts. The 25 electron barriers that were calculated at 0.6 eV or less, with 1.5 eV or more for holes, were 0.5 eV too low on average. About a fifth of the library was added after this comparison: most of its magnets, ordered alloys and semimetals, every crystal of over 24 atoms, and those with Pr, Nd or a noble gas. Eleven electron barriers with those metals, seven of them Cr's, were then 0.77 eV off, or 0.43 without Cr on BN, which was 2.2 eV too low. Three more were stopped unfinished.", "properties": {"electron barrier": {"bar": "missed, with an error in a change of substrate of 0.63 eV, against a bar of 0.40 and 1.31 for predicting no change", "least_change_taken_as_resolved": "0.65 eV"}, "hole barrier": {"bar": "missed, with an error in a change of substrate of 0.80 eV, against a bar of 0.40 and 1.71 for predicting no change", "least_change_taken_as_resolved": "0.8 eV"}}, "failed": {"a barrier's change between two metals on one substrate": "an error of 0.44 eV, against a bar of 0.40 and 0.38 for predicting no change", "work of separation": "an error in a change of 1.04 J/m², against a bar of 0.45 and 0.54 for predicting no change"}}, "warnings": ["Under this face, InGaP₂'s ordered cell has planes with unlike shares of In and Ga, where a random alloy's are alike. So its bare levels and the values belong to this ordering and ending, and needn't be the alloy's.", "InGaP₂ is a small ordered cell, which stands for a crystal whose mixed atoms are usually disordered. Its gap and band edges may differ from a random one's by a few tenths of an eV.", "Nothing tests how far the two crystals would react in time, or whether this interface could be grown. Other faces, endings or oxygen contents can give very different values."], "caution": "Some of these results are doubtful; see the notes after them.", "substrate": {"formula": "InGaP2", "space_group": "P-4m2", "lattice_lengths_A": [3.985, 3.985, 5.709], "face": "(001)", "cells_in_the_ending": 2, "outer_planes_before_relaxing": "Ga, P₂ at 1.3 Å, In₂ at 2.9 Å", "on_the_relaxed_bare_face": "each element's outermost atom lies at a depth of 0.0 Å for Ga, 0.1 Å for P and 1.7 Å for In", "hse06_gap_eV": 1.78, "r2scan_rvv10_gap_without_spin_orbit_coupling_eV": 1.39, "spin_orbit_coupling_included": true, "bare_ionisation_energy_eV": 5.34, "bare_electron_affinity_eV": 3.56}, "film": {"formula": "BaPd", "space_group": "Cmcm", "lattice_lengths_A": [4.395, 11.812, 4.611], "face": "(010)", "cells_in_the_ending": 1, "outer_planes_before_relaxing": "Ba, Pd at 0.8 Å, Pd at 2.5 Å", "on_the_relaxed_bare_face": "each element's outermost atom lies at a depth of 0.0 Å for Ba and 1.0 Å for Pd", "note": "The lattice lengths are the unstrained crystal's, and the bare levels the strained film's.", "bare_work_function_eV": 2.13}, "fit": "8 cells of BaPd(010) on 10 of InGaP₂(001), with [101] along [1-30], in 158.8 Å² and 224 atoms; the film is strained by +1.4% and −3.4% in the plane and +1.8% along its normal", "values": {"electron_barrier_eV": 1.24, "hole_barrier_eV": 0.54, "work_of_separation_J_per_m2": 1.35, "shortest_distance_across_A": 2.26, "interface_dipole_eV": -2.66}, "standard_errors": {}, "definitions": {"electron_barrier_eV": "The substrate's conduction edge less the Fermi level.", "hole_barrier_eV": "The Fermi level less the substrate's valence edge.", "work_of_separation_J_per_m2": "The energy to part the interface into two relaxed slabs, with the film still strained.", "shortest_distance_across_A": "The shortest distance between an atom of the substrate and one of the film.", "interface_dipole_eV": "How far joining raises the film's levels against the substrate's, from where a common vacuum level puts them."}, "search": ["the learned potential PET-MAD, with D3's dispersion, relaxed 32 placings of 2 pairs of endings, and has a work of separation of 1.47 J/m² for this one", "InGaP₂(001) is made neutral by a partly filled outer plane, and ends, before relaxing and in 2 cells of its face, in Ga, P₂ at 1.3 Å, In₂ at 2.9 Å", "BaPd ends, before relaxing and in one cell of its face, in Ba, Pd at 0.8 Å, Pd at 2.5 Å", "InGaP₂'s indices are on its ordered cell's axes, and its (001) is the (100) face of its parent zincblende"], "other_endings": ["in the same DFT with InGaP₂ ending in In, P₂ at 1.5 Å, Ga₂ at 2.9 Å, which ranks 0.04 J/m² behind: electron barrier 1.12 eV, hole barrier 0.66 eV, dipole −2.09 eV and work of separation 1.38 J/m², with a bare ionisation energy of 4.88 eV for InGaP₂ and Pd–P nearest across (its joined cell's furthest atom, of P, moved 2.18 Å; less sure, for a rearranged joined cell)"], "bonding": "shortest distance across 2.26 Å (Pd–P, the film's atom first); contacts within 1.17 times their covalent radii and 0.7 Å of both atoms' shortest: Pd–P 0.6 per nm² at 2.26 Å, Pd–Ga 2.5 per nm² at 2.45–2.48 Å, Ba–P 10.7 per nm² at 3.01–3.72 Å, Ba–Ga 1.3 per nm² at 3.35–3.71 Å", "structure": {"cell_A": [[-3.985, 11.954, 0.0], [-11.954, -3.985, 0.0], [0.0, 0.0, 46.08]], "symbols": "Ga P P In In P P Ga Ga P P In In P P Ga Ga P P In In P P Ga Ga P P In In P P Ga Ga P P In In P P Ga Ga P P In In P P Ga Ga P P In In P P Ga Ga P P In In P P Ga Ga P P In In P P Ga Ga P P In In P P Ga Ga P P In In P P Ga Ga P P In In P P Ga Ga P P In In P P Ga Ga P P In In P P Ga Ga P P In In P P Ga Ga P P In In P P Ga Ga P P In In P P Ga Ga P P In In P P Ga Ga P P In In P P Ga Ga P P In In P P Ga Ba Pd Pd Ba Ba Pd Pd Ba Ba Pd Pd Ba Ba Pd Pd Ba Ba Pd Pd Ba Ba Pd Pd Ba Ba Pd Pd Ba Ba Pd Pd Ba Ba Pd Pd Ba Ba Pd Pd Ba Ba Pd Pd Ba Ba Pd Pd Ba Ba Pd Pd Ba Ba Pd Pd Ba Ba Pd Pd Ba Ba Pd Pd Ba", "substrate_atoms": 160, "positions_from_the_learned_potential_A": [[-9.96, 5.98, 6.84], [-5.98, 4.18, 6.93], [-9.96, 3.79, 6.93], [-7.97, -0.0, 8.57], [-7.97, 3.98, 8.57], [-7.97, 5.97, 10.13], [-7.97, 1.99, 10.13], [-9.96, 5.98, 11.42], [-9.96, 1.99, 11.42], [-5.98, 3.98, 12.73], [-9.96, 3.98, 12.73], [-7.97, 0.0, 14.28], [-7.97, 3.98, 14.28], [-7.97, 5.98, 15.83], [-7.97, 1.99, 15.83], [-9.96, 5.98, 17.13], [-9.96, 1.99, 17.13], [-5.98, 3.98, 18.44], [-9.96, 3.98, 18.44], [-7.97, 0.0, 19.99], [-7.97, 3.98, 19.99], [-7.97, 5.98, 21.54], [-7.97, 1.99, 21.54], [-9.96, 5.98, 22.84], [-9.96, 1.99, 22.84], [-5.97, 3.99, 24.12], [-9.98, 3.98, 24.18], [-7.93, 0.13, 25.5], [-7.94, 3.99, 25.67], [-7.78, 5.92, 27.33], [-7.88, 1.98, 27.22], [-9.64, 0.69, 28.19], [-9.96, -1.99, 6.84], [-9.96, 8.16, 6.93], [-13.94, 7.78, 6.93], [-11.95, 3.98, 8.57], [-11.95, 7.97, 8.57], [-7.97, -1.99, 10.13], [-11.96, 5.97, 10.13], [-9.96, -1.99, 11.42], [-13.95, 5.98, 11.42], [-9.96, 7.97, 12.73], [-13.95, 7.97, 12.73], [-11.95, 3.98, 14.28], [-11.95, 7.97, 14.28], [-7.97, -1.99, 15.83], [-11.95, 5.98, 15.83], [-9.96, -1.99, 17.13], [-13.95, 5.98, 17.13], [-9.96, 7.97, 18.44], [-13.95, 7.97, 18.44], [-11.95, 3.98, 19.99], [-11.95, 7.97, 19.99], [-7.97, -1.99, 21.54], [-11.95, 5.98, 21.54], [-9.96, -1.99, 22.84], [-13.95, 5.98, 22.84], [-9.96, 7.96, 24.15], [-13.96, 8.0, 24.09], [-11.94, 3.84, 25.81], [-11.98, 8.0, 25.66], [-8.1, -1.8, 27.1], [-11.53, 6.32, 29.04], [-12.79, 5.99, 27.14], [-13.95, 1.99, 6.84], [-9.96, 0.19, 6.93], [-1.99, 3.79, 6.93], [-3.99, 11.95, 8.57], [-11.95, -0.0, 8.57], [-11.95, 1.99, 10.13], [-11.96, -2.0, 10.13], [-1.99, 5.98, 11.42], [-1.99, 1.99, 11.42], [-9.96, 0.0, 12.73], [-1.99, 3.98, 12.73], [0.0, 0.0, 14.28], [-11.95, 0.0, 14.28], [-11.95, 1.99, 15.83], [-11.95, -1.99, 15.83], [-1.99, 5.98, 17.13], [-1.99, 1.99, 17.13], [-9.96, 0.0, 18.44], [-1.99, 3.98, 18.44], [0.0, 0.0, 19.99], [-11.95, 0.0, 19.99], [-11.95, 1.99, 21.54], [-11.95, -1.99, 21.54], [-1.99, 5.98, 22.84], [-1.99, 1.99, 22.84], [-10.05, -0.01, 24.15], [-1.98, 3.98, 24.17], [-15.9, 7.93, 25.7], [-12.01, -0.11, 25.82], [-11.8, 1.8, 27.52], [-12.17, -2.17, 27.43], [-2.42, 1.8, 28.3], [-5.98, 9.96, 6.84], [-13.95, 4.18, 6.93], [-5.98, 7.78, 6.93], [-3.99, 3.98, 8.57], [-3.99, 7.97, 8.57], [-3.98, 9.96, 10.13], [-3.99, 5.97, 10.13], [-5.98, 9.96, 11.42], [-5.98, 5.98, 11.42], [-13.95, 3.98, 12.73], [-5.98, 7.97, 12.73], [-3.98, 3.98, 14.28], [-3.98, 7.97, 14.28], [-3.98, 9.96, 15.83], [-3.98, 5.98, 15.83], [-5.98, 9.96, 17.13], [-5.98, 5.98, 17.13], [-13.95, 3.98, 18.44], [-5.98, 7.97, 18.44], [-3.98, 3.98, 19.99], [-3.98, 7.97, 19.99], [-3.98, 9.96, 21.54], [-3.98, 5.98, 21.54], [-5.98, 9.96, 22.84], [-5.98, 5.98, 22.84], [-13.87, 3.95, 24.11], [-5.95, 7.99, 24.19], [-4.0, 4.08, 25.69], [-3.87, 8.07, 25.68], [-15.24, 6.03, 27.29], [-3.72, 6.07, 27.28], [-5.76, 6.85, 28.19], [-5.98, 1.99, 6.84], [-1.99, 0.19, 6.93], [-5.98, -0.19, 6.93], [-7.97, 7.97, 8.57], [-3.99, -0.0, 8.57], [-3.98, 1.99, 10.13], [-7.97, 9.96, 10.13], [-5.98, 1.99, 11.42], [-5.98, -1.99, 11.42], [-1.99, 0.0, 12.73], [-5.98, 0.0, 12.73], [-7.97, 7.97, 14.28], [-3.98, 0.0, 14.28], [-3.98, 1.99, 15.83], [-7.97, 9.96, 15.83], [-5.98, 1.99, 17.13], [-5.98, -1.99, 17.13], [-1.99, 0.0, 18.44], [-5.98, 0.0, 18.44], [-7.97, 7.97, 19.99], [-3.98, 0.0, 19.99], [-3.98, 1.99, 21.54], [-7.97, 9.96, 21.54], [-5.98, 1.99, 22.84], [-5.98, -1.99, 22.84], [-2.01, -0.02, 24.2], [-5.92, 0.0, 24.07], [-7.99, 7.91, 25.72], [-4.04, -0.03, 25.76], [-4.4, 2.07, 27.22], [-8.08, 9.89, 27.33], [-10.18, 9.79, 28.37], [-7.52, 3.95, 39.24], [-8.51, 6.94, 38.26], [-9.51, 4.95, 36.69], [-6.52, 5.94, 35.86], [-9.45, 4.94, 33.28], [-6.48, 6.09, 32.5], [-7.36, 3.95, 31.21], [-4.55, 4.34, 29.79], [-9.51, 9.93, 39.24], [-6.52, 0.96, 38.26], [-7.52, -1.03, 36.69], [-4.53, -0.04, 35.86], [-7.56, -1.05, 33.1], [-4.48, -0.06, 32.36], [-9.73, 10.03, 30.79], [-5.74, 10.62, 29.38], [-3.53, 1.96, 39.24], [-4.53, 4.95, 38.26], [-5.52, 2.96, 36.69], [-2.54, 3.95, 35.86], [-5.53, 2.84, 33.32], [-2.77, 3.63, 32.52], [-3.1, 1.59, 30.64], [-12.33, -0.31, 29.93], [-13.49, 1.96, 39.24], [-14.49, 4.95, 38.26], [-3.53, 6.94, 36.69], [-12.5, 3.95, 35.86], [-3.67, 6.93, 33.35], [-12.45, 3.93, 32.7], [-13.64, 1.83, 31.6], [-9.79, 3.68, 29.22], [-5.52, 7.94, 39.24], [-6.52, 10.92, 38.26], [-7.52, 8.93, 36.69], [-4.53, 9.93, 35.86], [-7.49, 9.01, 33.16], [-4.58, 9.56, 32.26], [-5.5, 7.66, 30.5], [-14.18, 4.04, 29.51], [-15.49, 7.94, 39.24], [-12.5, -1.03, 38.26], [-1.54, 0.96, 36.69], [-10.51, -2.03, 35.86], [-1.61, 0.95, 33.28], [-10.48, -1.78, 32.41], [-15.58, 7.92, 31.49], [-13.45, 8.79, 29.43], [-9.51, -0.03, 39.24], [-10.51, 2.95, 38.26], [-11.5, 0.96, 36.69], [-8.51, 1.96, 35.86], [-11.33, 1.02, 33.32], [-8.48, 1.88, 32.44], [-9.46, 0.15, 30.61], [-6.34, 0.91, 29.65], [-11.5, 5.94, 39.24], [-12.5, 8.93, 38.26], [-13.49, 6.94, 36.69], [-10.51, 7.93, 35.86], [-13.51, 6.9, 33.26], [-10.46, 8.03, 32.64], [-11.57, 5.98, 31.28], [-8.61, 7.29, 29.93]], "relaxed_positions_A": [[-9.96, 5.98, 6.84], [-5.98, 4.18, 6.93], [-9.96, 3.79, 6.93], [-7.97, -0.0, 8.57], [-7.97, 3.98, 8.57], [-7.97, 5.97, 10.13], [-7.97, 1.99, 10.13], [-9.96, 5.98, 11.42], [-9.96, 1.99, 11.42], [-5.98, 3.98, 12.73], [-9.96, 3.98, 12.73], [-7.97, 0.0, 14.28], [-7.97, 3.98, 14.28], [-7.97, 5.98, 15.83], [-7.97, 1.99, 15.83], [-9.96, 5.98, 17.13], [-9.96, 1.99, 17.13], [-5.98, 3.98, 18.44], [-9.96, 3.98, 18.44], [-7.97, 0.0, 19.99], [-7.97, 3.98, 19.99], [-7.97, 5.98, 21.54], [-7.97, 1.99, 21.54], [-9.96, 5.98, 22.84], [-9.96, 1.99, 22.84], [-5.97, 3.99, 24.11], [-9.98, 3.99, 24.19], [-7.93, 0.12, 25.48], [-7.94, 3.99, 25.67], [-7.78, 5.93, 27.32], [-7.88, 1.96, 27.21], [-9.6, 0.65, 28.21], [-9.96, -1.99, 6.84], [-9.96, 8.16, 6.93], [-13.94, 7.78, 6.93], [-11.95, 3.98, 8.57], [-11.95, 7.97, 8.57], [-7.97, -1.99, 10.13], [-11.96, 5.97, 10.13], [-9.96, -1.99, 11.42], [-13.95, 5.98, 11.42], [-9.96, 7.97, 12.73], [-13.95, 7.97, 12.73], [-11.95, 3.98, 14.28], [-11.95, 7.97, 14.28], [-7.97, -1.99, 15.83], [-11.95, 5.98, 15.83], [-9.96, -1.99, 17.13], [-13.95, 5.98, 17.13], [-9.96, 7.97, 18.44], [-13.95, 7.97, 18.44], [-11.95, 3.98, 19.99], [-11.95, 7.97, 19.99], [-7.97, -1.99, 21.54], [-11.95, 5.98, 21.54], [-9.96, -1.99, 22.84], [-13.95, 5.98, 22.84], [-9.97, 7.97, 24.16], [-13.97, 8.01, 24.1], [-11.93, 3.81, 25.83], [-11.99, 8.02, 25.68], [-8.1, -1.77, 27.12], [-11.52, 6.33, 29.05], [-12.76, 5.99, 27.12], [-13.95, 1.99, 6.84], [-9.96, 0.19, 6.93], [-1.99, 3.79, 6.93], [-3.99, 11.95, 8.57], [-11.95, -0.0, 8.57], [-11.95, 1.99, 10.13], [-11.96, -2.0, 10.13], [-1.99, 5.98, 11.42], [-1.99, 1.99, 11.42], [-9.96, 0.0, 12.73], [-1.99, 3.98, 12.73], [0.0, 0.0, 14.28], [-11.95, 0.0, 14.28], [-11.95, 1.99, 15.83], [-11.95, -1.99, 15.83], [-1.99, 5.98, 17.13], [-1.99, 1.99, 17.13], [-9.96, 0.0, 18.44], [-1.99, 3.98, 18.44], [0.0, 0.0, 19.99], [-11.95, 0.0, 19.99], [-11.95, 1.99, 21.54], [-11.95, -1.99, 21.54], [-1.99, 5.98, 22.84], [-1.99, 1.99, 22.84], [-10.05, -0.02, 24.16], [-1.98, 3.98, 24.17], [-15.92, 7.92, 25.7], [-12.02, -0.15, 25.84], [-11.77, 1.74, 27.54], [-12.23, -2.21, 27.48], [-2.49, 1.81, 28.35], [-5.98, 9.96, 6.84], [-13.95, 4.18, 6.93], [-5.98, 7.78, 6.93], [-3.99, 3.98, 8.57], [-3.99, 7.97, 8.57], [-3.98, 9.96, 10.13], [-3.99, 5.97, 10.13], [-5.98, 9.96, 11.42], [-5.98, 5.98, 11.42], [-13.95, 3.98, 12.73], [-5.98, 7.97, 12.73], [-3.98, 3.98, 14.28], [-3.98, 7.97, 14.28], [-3.98, 9.96, 15.83], [-3.98, 5.98, 15.83], [-5.98, 9.96, 17.13], [-5.98, 5.98, 17.13], [-13.95, 3.98, 18.44], [-5.98, 7.97, 18.44], [-3.98, 3.98, 19.99], [-3.98, 7.97, 19.99], [-3.98, 9.96, 21.54], [-3.98, 5.98, 21.54], [-5.98, 9.96, 22.84], [-5.98, 5.98, 22.84], [-13.86, 3.95, 24.12], [-5.94, 7.99, 24.2], [-4.0, 4.07, 25.67], [-3.86, 8.08, 25.69], [-15.21, 6.05, 27.3], [-3.72, 6.05, 27.25], [-5.74, 6.84, 28.16], [-5.98, 1.99, 6.84], [-1.99, 0.19, 6.93], [-5.98, -0.19, 6.93], [-7.97, 7.97, 8.57], [-3.99, -0.0, 8.57], [-3.98, 1.99, 10.13], [-7.97, 9.96, 10.13], [-5.98, 1.99, 11.42], [-5.98, -1.99, 11.42], [-1.99, 0.0, 12.73], [-5.98, 0.0, 12.73], [-7.97, 7.97, 14.28], [-3.98, 0.0, 14.28], [-3.98, 1.99, 15.83], [-7.97, 9.96, 15.83], [-5.98, 1.99, 17.13], [-5.98, -1.99, 17.13], [-1.99, 0.0, 18.44], [-5.98, 0.0, 18.44], [-7.97, 7.97, 19.99], [-3.98, 0.0, 19.99], [-3.98, 1.99, 21.54], [-7.97, 9.96, 21.54], [-5.98, 1.99, 22.84], [-5.98, -1.99, 22.84], [-2.02, -0.02, 24.2], [-5.9, 0.0, 24.08], [-7.99, 7.94, 25.72], [-4.03, -0.02, 25.77], [-4.43, 2.09, 27.2], [-8.06, 9.9, 27.36], [-10.18, 9.81, 28.41], [-7.52, 3.93, 39.33], [-8.52, 6.92, 38.35], [-9.52, 4.93, 36.77], [-6.53, 5.92, 35.95], [-9.43, 4.92, 33.32], [-6.45, 6.09, 32.49], [-7.36, 3.95, 31.2], [-4.53, 4.38, 29.83], [-9.52, 9.91, 39.33], [-6.53, 0.94, 38.35], [-7.52, -1.05, 36.77], [-4.54, -0.05, 35.95], [-7.56, -1.06, 33.15], [-4.52, -0.07, 32.35], [-9.78, 9.99, 30.83], [-5.72, 10.65, 29.35], [-3.54, 1.94, 39.33], [-4.54, 4.93, 38.35], [-5.53, 2.94, 36.77], [-2.54, 3.93, 35.95], [-5.56, 2.82, 33.38], [-2.77, 3.65, 32.57], [-3.13, 1.62, 30.71], [-12.33, -0.33, 29.95], [-13.5, 1.94, 39.33], [-14.5, 4.93, 38.35], [-3.54, 6.92, 36.77], [-12.51, 3.93, 35.95], [-3.65, 6.94, 33.42], [-12.45, 3.92, 32.7], [-13.67, 1.85, 31.59], [-9.76, 3.72, 29.11], [-5.53, 7.92, 39.33], [-6.53, 10.91, 38.35], [-7.52, 8.92, 36.77], [-4.54, 9.91, 35.95], [-7.52, 9.0, 33.22], [-4.63, 9.58, 32.28], [-5.48, 7.65, 30.49], [-14.16, 4.0, 29.43], [-15.49, 7.92, 39.33], [-12.51, -1.05, 38.35], [-1.55, 0.95, 36.77], [-10.51, -2.05, 35.95], [-1.63, 0.91, 33.35], [-10.48, -1.76, 32.4], [-15.57, 7.93, 31.58], [-13.43, 8.81, 29.45], [-9.52, -0.05, 39.33], [-10.51, 2.94, 38.35], [-11.51, 0.95, 36.77], [-8.52, 1.94, 35.95], [-11.38, 1.03, 33.37], [-8.47, 1.89, 32.49], [-9.41, 0.2, 30.64], [-6.28, 0.96, 29.64], [-11.51, 5.93, 39.33], [-12.51, 8.91, 38.35], [-13.5, 6.92, 36.77], [-10.51, 7.92, 35.95], [-13.49, 6.89, 33.34], [-10.47, 8.0, 32.67], [-11.58, 5.97, 31.28], [-8.62, 7.27, 29.93]], "largest_force_eV_per_A": 0.014}, "notes_on_the_results": {"known_limit": "Against measurements of liquid metals on crystals with a gap, this method's works of separation did worse than predicting no change. They are those of ideal, clean faces, and can be many times the measured ones, above all on diamond, SiC and nitrides. ", "warnings": ["InGaP₂'s bare levels, and so the dipole, are those of its partly filled plane, and may be far from a real surface's. So may the line-up, where the crystals hardly bond.", "The joined cell has rearranged, moving an atom of P in InGaP₂ by 1.9 Å and an atom of Ba in BaPd by 1.4 Å, and another search could end elsewhere.", "The crystals have begun to react or mix, and the values include that. These atoms have lost at least half of their shortest bonds to their own crystal, and are bonded to the other: 1 P of InGaP₂ (from In to Pd)."]}, "run_times": ["structure search with the learned potential PET-MAD and D3 (224 atoms): 521 s on 16 vCPUs (AMD EPYC).", "r²SCAN+rVV10 potentials and edges of a bulk crystal in our DFT code (4 atoms): 5 s on 16 vCPUs (AMD EPYC).", "HSE06 band edges of a bulk crystal in our DFT code (4 atoms): 8 s on 16 vCPUs (AMD EPYC).", "r²SCAN+rVV10 relaxation of a slab in our DFT code, 4 runs (160 to 224 atoms): 99 to 1,112 s each on 16 vCPUs (AMD EPYC).", "r²SCAN+rVV10 single point of a slab in our DFT code, 4 runs (160 to 224 atoms): 77 to 364 s each on 16 vCPUs (AMD EPYC).", "r²SCAN+rVV10 relaxation of a slab in our DFT code (64 atoms): 365 s on 16 vCPUs (Intel Xeon).", "r²SCAN+rVV10 single point of a slab in our DFT code (64 atoms): 131 s on 16 vCPUs (AMD EPYC)."]}